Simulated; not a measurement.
{"formula": "MgZn3W4O16", "space_group": "P2", "property": "Bader charges", "method": {"name": "r²SCAN, with Bader's analysis of the density", "program": "our DFT code", "known_error": "In our tests on over 100 crystals, our DFT code's and VASP's mean charges of an element differed by 0.01 e in the median, and by about 0.3 e at most, in perchlorates, where our DFT code's match a calculation with all the electrons."}, "notes": ["Sites are numbered by element in the order of the structure's list, and are given only where an element's atoms differ by 0.05 e or more.", "A Bader charge is not an oxidation state: in a salt it's usually smaller, and in an alloy it also counts how the atoms share the space.", "Our own script averages the atoms' charges, and gives any maximum of the density on a bond between two like atoms of a non-metal or metalloid to those atoms.", "The values leave out spin–orbit coupling.", "The remaining notes are on the crystal's structure and ground state.", "In a wide-gap oxide of Ti, V, Nb, Ta, Mo or W, the gap in r²SCAN is typically 0 to 15% below the measured edge of absorption, by our tests."], "structure": {"cell": {"a": 6.757, "b": 5.714, "c": 6.815, "beta": 92.84}, "sites": [["Mg", "1a", 0, 0.0008, 0], ["Zn", "1d", 0.5, 0.0108, 0.5], ["Zn", "2e", 0.2513, 0.6512, 0.7499], ["W", "1b", 0, 0.1482, 0.5], ["W", "1c", 0.5, 0.1477, 0], ["W", "2e", 0.2488, 0.5138, 0.2502], ["O", "2e", 0.0456, 0.7092, 0.1969], ["O", "2e", 0.0491, 0.2247, 0.2353], ["O", "2e", 0.2012, 0.4382, 0.5156], ["O", "2e", 0.2047, 0.9552, 0.5519], ["O", "2e", 0.2957, 0.9554, 0.9484], ["O", "2e", 0.2981, 0.4375, 0.985], ["O", "2e", 0.4517, 0.2255, 0.2651], ["O", "2e", 0.4536, 0.7066, 0.3018]], "relaxed_in": "r²SCAN", "starting_structure": "a guess, made by putting other elements into another crystal's structure, and relaxing or resizing it with learned potentials"}, "values": {"mean_charges_e": {"Mg": 1.78, "Zn": 1.46, "W": 3.12, "O": -1.16}, "charges_of_unlike_sites_e": {"O1": -1.15, "O2": -1.25, "O3": -1.19, "O4": -1.1, "O5": -1.15, "O6": -1.19, "O7": -1.19, "O8": -1.1}, "mean_basin_volumes_Å3": {"Mg": 4.7, "Zn": 8.7, "W": 8.9, "O": 12.3}}, "ground_state": {"method": "r²SCAN", "program": "our DFT code", "energy_above_hull_meV_per_atom": 0, "magnetic_order": "none"}, "run_times": {"this_property": ["Our DFT code, r²SCAN single point with Bader charges (24 atoms, 144 k-points): 21 s on 16 vCPUs (AMD EPYC)."]}}